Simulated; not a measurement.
{"film": "amorphous In–Ga oxide (In:Ga = 2:1)", "defect": "two H in an oxygen vacancy", "series": "Pairs of H in oxygen vacancies in amorphous In–Ga oxide (In:Ga = 2:1), from site to site", "method": "Plane-wave PAW DFT in our DFT code, at the one k-point (¼, ¼, ¼) and at the film's own fixed lattice. r²SCAN found the structures, with the middle of a smooth cutoff at 330 eV in the searches and then at 540 eV. HSE06, DD-PBE0 and HISS are single points at those structures, at 510 eV. DD-PBE0 has 1/ε∞ = 0.259 of exact exchange, by the film's calculated ε∞, and HISS is a double range-separated hybrid. An even number of electrons was relaxed without spin, and then tested for a lower magnetic state in r²SCAN, but in the hybrids only at saddles with a narrow gap. \"HSE06, relaxed\" is no single point, but has each structure converged again in HSE06. At each charge DFT relaxed starting structures about the site, and for a full shell that stayed there a learned potential proposed more. The lowest form at the site was taken, which needn't be the lowest in the cell. Where hops were searched, it then settled, step by step, into any lower minimum that it reaches with its electrons kept, either over less than 0.2 eV or, if that minimum is no hop away, by a way no higher than its lowest hop. Values are for the settled form unless they say otherwise. At charge 0 only forms with both H on metals were searched, and others may lie lower. At +2, which was searched less widely, the pair is H₂, or one H on metal with a hydroxyl near it. A hop moves an O or H by over 1.5 Å to another site, or changes what an H is bonded to. It keeps any trapped electrons at every minimum and saddle on its way, and in r²SCAN has a barrier back of at least 0.15 eV. Its barrier is r²SCAN's highest saddle over the start, with no zero-point energy or correction for images. Where it has several, those within 0.1 eV of that one were tested too, and some lower ones, as where its prefactor is large. Its rate adds the waiting time over any of them that lengthens the wait by a quarter or more in some method. An untested one may still be the slowest. A rate is along that one way, and counts no time in any minimum but the start. A hop's end may fall further. A single hop may be undone, so these aren't the activation energies of diffusion. Climbing-image nudged elastic bands (NEBs) ran towards the likeliest neighbouring minima. A saddle was sought at each hump, and any that converged was relaxed down both sides, until saddles, or NEBs with no hump, joined the two ends, or a few rounds had run. The lowest hops found are given, with each sort of end in turn. Rates are from harmonic transition-state theory with quantum modes and no thermal expansion, times Skodje and Truhlar's tunnelling factor for a parabolic barrier. A prefactor is one saddle's rate divided by exp(−barrier/kT), so it includes the zero-point energy, which the barrier leaves out. Every method's rate has r²SCAN's prefactor, in which any other mode within 15 cm⁻¹ of zero counts as 15. The modes are the whole cell's, at the lower cutoff. Structures and charges are r²SCAN's. In, Ga and Zn count as bonded to O within 2.65, 2.35 and 2.5 Å, and to H within 2.45, 2.2 and 2.25. A bond to O is broken or made if it passes that by 0.15 Å on both sides. Coordinates are in Å from the O, the vacant site, the H or the middle of two H.", "film's_making": "The film is modelled by 8 cubic, periodic and stoichiometric cells of 180 atoms, with no surface and no hydrogen of their own. A learned potential cooled each from a melt, at 10 K/ps from 1,900 to 700 K, at no pressure. r²SCAN relaxed the cells to zero pressure, though a cube keeps a shear stress of about 1 GPa, and aged them: it put a vacancy (neutral, and +2) or a proton at each O, or a hydride beside each metal atom, relaxed, undid that and relaxed again, and kept any form that was over 0.04 eV lower with no O–O or metal–metal bond. A wider search can still find lower ones. A sputtered or ALD film isn't made so, and its structure may differ.", "known_errors": "At 34 sites r²SCAN's search was repeated with twice the effort and another seed. Of their 50 lowest barriers, 37 stayed within 0.05 eV. The rest moved by a median of 24%, and three several-fold, mostly as the defect began in another form. At the full cutoff and with opposite finite differences, 12 hops' r²SCAN prefactors moved by 0.08 of a decade (root mean square; 20%), but the harmonic approximation itself wasn't tested. Converged again in cells eight times as large, in r²SCAN at the lower cutoff, 61 barriers moved by 0.10 eV (root mean square; 12% of their mean), and most where the defect rearranges the film widely. Nine more had saddles whose filled level lay over r²SCAN's conduction edge or within 0.3 eV of it, and at least four of those ionised. Even with their electrons kept at the defect, the nine fell by 25% on average (17% in HSE06 at those structures), and two by over 75%. At the same structures, 31 r²SCAN barriers differed in VASP by 0.05 eV (root mean square; 6%). Against the RPA at the same structures, 36 barriers of defects with H were on average 12% lower in r²SCAN, and 7 to 8% in HSE06 and DD-PBE0, while HISS's scattered by 12%. For 24 of bare vacancies, the root mean square difference was 5% in HSE06 and DD-PBE0, 10% in r²SCAN and 14% in HISS.", "lab_check": "We found no measured barrier or rate that is known to be this defect's, so these values are unchecked. Models of films' anneals and transistors' drift that were built on like calculations have missed their tests against measurements.", "cell": {"atoms": "In48 Ga24 O108", "side_Å": 13.21, "film's_density_g/cm³": 6.44}, "site": "cell 7, site 164 (InGa2), an O that was chosen at random, apart from its cell's others", "charges": [{"charge": "0", "start": {"vacant_O_site_in_the_perfect_film": {"its_metals_(and_how_many_O_each_has)": "Ga at 1.86 Å (5 O), Ga at 1.94 Å (5 O), In at 2.26 Å (7 O)", "Bader_charge_e": -1.3, "electron's_potential_energy_over_the_mean_at_O_eV": -0.07}, "hydrogen_is": "two H on metals", "hydrogen": [{"nearest_O_Å": 2.569, "its_metals": "Ga at 1.53 Å (3 O), In at 2.29 Å (6 O)", "other_H_Å": 1.997, "Bader_charge_e": -0.42}, {"nearest_O_Å": 2.415, "its_metals": "Ga at 1.77 Å (4 O), In at 1.88 Å (5 O)", "other_H_Å": 1.997}]}, "search": "31 relaxations at neighbouring places, 23 NEBs and 21 saddles", "ionising": "It can give electrons to the conduction band, as it becomes H₂. In r²SCAN the lowest such way found has its top 0.75 eV over the start. That is only an upper bound, and has no rate, since the band lies well over its true edge at this k-point.", "hops": [{"hop": "H moves among the metals", "saddles_on_the_way": 2, "at_the_highest": "a rearrangement on the way", "H_moves_Å": [0.67, 1.74], "film's_change": {"furthest_move": "O by 1.02 Å", "move_over_0.5_Å": "4 O, 2 Ga and 1 In", "bonds_broken": "2 In–O", "bonds_made": "4 In–O and 1 Ga–O"}, "saddle": {"its_unstable_mode_moves_most": "H", "hydrogen": [{"nearest_O_Å": 2.566, "its_metals": "Ga at 1.50 Å (3 O)", "other_H_Å": 1.719, "Bader_charge_e": -0.37}, {"nearest_O_Å": 2.369, "its_metals": "Ga at 1.67 Å (4 O), In at 2.25 Å (5 O)", "other_H_Å": 1.719}], "atoms_within_3.5_Å_of_the_moving_H_xyz": "H 0.00 0.00 0.00; Ga 1.20 -1.16 -0.05; H 0.43 1.32 -1.02; In -0.48 1.81 1.26; O 0.53 -1.58 1.68; O -1.57 -2.13 -0.50; O -2.41 1.22 0.38; O 2.76 -0.07 -0.09; O 0.98 -1.60 -2.09; In -1.13 -1.11 -2.43; In -3.06 -0.78 0.31; Ga 1.24 2.33 -1.78; O -0.47 0.70 3.18; O 1.37 2.59 1.61", "imaginary_wavenumber_cm⁻¹": 162}, "end": {"hydrogen_is": "two H on metals", "hydrogen": [{"nearest_O_Å": 2.643, "its_metals": "Ga at 1.53 Å (3 O)", "other_H_Å": 2.106, "Bader_charge_e": -0.4}, {"nearest_O_Å": 2.381, "its_metals": "In at 1.76 Å (5 O), In at 2.37 Å (5 O)", "other_H_Å": 2.106, "Bader_charge_e": -0.39}]}, "end_over_the_start_eV": {"r²SCAN": 0.24, "HSE06": 0.38, "DD-PBE0": 0.39, "HISS": 0.51, "HSE06, relaxed": 0.37}, "barrier_eV": {"r²SCAN": 0.42, "HSE06": 0.46, "DD-PBE0": 0.46, "HSE06, relaxed": 0.42}, "barrier's_range_across_methods": {"eV": 0.04, "percent_of_their_mean": 10}, "zero-point_change_eV": -0.04, "rates": {"100 °C": {"prefactor_THz": 30.0, "log10_of_the_rate_per_second": {"r²SCAN": 7.8, "HSE06": 7.3, "DD-PBE0": 7.3, "HISS": 7.4, "HSE06, relaxed": 7.9}, "range_in_decades": 0.6, "H's_rate_over_D's": 1.3}, "250 °C": {"prefactor_THz": 26.0, "log10_of_the_rate_per_second": {"r²SCAN": 9.4, "HSE06": 9.0, "DD-PBE0": 9.0, "HISS": 9.1, "HSE06, relaxed": 9.4}, "range_in_decades": 0.4, "H's_rate_over_D's": 1.2}, "400 °C": {"prefactor_THz": 24.0, "log10_of_the_rate_per_second": {"r²SCAN": 10.2, "HSE06": 10.0, "DD-PBE0": 10.0, "HISS": 10.0, "HSE06, relaxed": 10.3}, "range_in_decades": 0.3, "H's_rate_over_D's": 1.2}}, "notes": ["In HISS and relaxed HSE06 there is little or no barrier back, so the end wouldn't last."]}, {"hop": "H moves among the metals", "saddles_on_the_way": 1, "H_moves_Å": [0.56, 3.64], "film's_change": {"furthest_move": "O by 0.94 Å", "move_over_0.5_Å": "2 O", "bonds_broken": "1 In–O", "bonds_made": "1 In–O"}, "saddle": {"its_unstable_mode_moves_most": "H", "hydrogen": [{"nearest_O_Å": 2.616, "its_metals": "Ga at 1.57 Å (3 O)", "other_H_Å": 3.077, "Bader_charge_e": -0.44}, {"nearest_O_Å": 2.054, "its_metals": "In at 1.71 Å (4 O)", "other_H_Å": 3.077, "Bader_charge_e": -0.37}], "atoms_within_3.5_Å_of_the_moving_H_xyz": "H 0.00 0.00 0.00; In -1.48 0.71 -0.50; O 2.04 0.23 -0.04; Ga 1.41 0.72 1.74; O -1.92 -0.38 1.54; In 1.66 -1.92 0.23; In 1.57 1.13 -1.90; O -0.35 2.00 -1.80; O 1.34 -1.06 2.26; O -0.21 -2.95 0.02; O -2.68 -0.96 -1.04; H 0.42 2.83 1.14; In -2.22 -2.31 0.59; O 0.57 -0.18 -3.23; O 0.30 1.21 3.20; In -0.76 -0.93 3.23", "imaginary_wavenumber_cm⁻¹": 333}, "end": {"hydrogen_is": "two H on metals", "hydrogen": [{"nearest_O_Å": 2.567, "its_metals": "Ga at 1.57 Å (3 O)", "other_H_Å": 4.792, "Bader_charge_e": -0.44}, {"nearest_O_Å": 2.446, "its_metals": "In at 1.78 Å (4 O)", "other_H_Å": 4.792, "Bader_charge_e": -0.41}]}, "end_over_the_start_eV": {"r²SCAN": 0.47, "HSE06": 0.42, "DD-PBE0": 0.41, "HISS": 0.35, "HSE06, relaxed": 0.4}, "barrier_eV": {"r²SCAN": 0.86, "HSE06": 0.77, "DD-PBE0": 0.77, "HISS": 0.74, "HSE06, relaxed": 0.76}, "barrier's_range_across_methods": {"eV": 0.12, "percent_of_their_mean": 16}, "zero-point_change_eV": -0.01, "rates": {"100 °C": {"prefactor_THz": 7.5, "log10_of_the_rate_per_second": {"r²SCAN": 1.3, "HSE06": 2.4, "DD-PBE0": 2.5, "HISS": 2.9, "HSE06, relaxed": 2.5}, "range_in_decades": 1.6, "H's_rate_over_D's": 1.7}, "250 °C": {"prefactor_THz": 7.0, "log10_of_the_rate_per_second": {"r²SCAN": 4.6, "HSE06": 5.4, "DD-PBE0": 5.4, "HISS": 5.8, "HSE06, relaxed": 5.5}, "range_in_decades": 1.2, "H's_rate_over_D's": 1.5}, "400 °C": {"prefactor_THz": 6.9, "log10_of_the_rate_per_second": {"r²SCAN": 6.4, "HSE06": 7.0, "DD-PBE0": 7.1, "HISS": 7.3, "HSE06, relaxed": 7.1}, "range_in_decades": 0.9, "H's_rate_over_D's": 1.4}}}, {"hop": "H moves among the metals", "saddles_on_the_way": 4, "H_moves_Å": [0.5, 4.32], "film's_change": {"furthest_move": "O by 1.46 Å", "move_over_0.5_Å": "5 O and 1 Ga", "bonds_broken": "5 In–O", "bonds_made": "1 In–O and 2 Ga–O"}, "saddle": {"its_unstable_mode_moves_most": "H", "hydrogen": [{"nearest_O_Å": 2.671, "its_metals": "Ga at 1.56 Å (3 O)", "other_H_Å": 2.449, "Bader_charge_e": -0.42}, {"nearest_O_Å": 2.238, "its_metals": "In at 1.80 Å (5 O), In at 2.42 Å (5 O)", "other_H_Å": 2.449, "Bader_charge_e": -0.4}], "atoms_within_3.5_Å_of_the_moving_H_xyz": "H 0.00 0.00 0.00; In -1.37 1.17 -0.02; O -0.61 -2.15 0.05; In 0.06 -1.42 1.96; H -0.65 0.34 -2.34; O 0.21 2.43 0.43; O 1.78 -0.87 -1.50; O -1.57 0.03 2.01; Ga 0.37 -2.07 -1.50; In 2.94 -0.77 0.21; O 2.20 -0.92 2.16; O 2.94 1.42 0.19; In 1.73 2.26 1.74; Ga 0.05 1.50 -3.11", "imaginary_wavenumber_cm⁻¹": 156}, "end": {"hydrogen_is": "two H on metals", "hydrogen": [{"nearest_O_Å": 2.685, "its_metals": "Ga at 1.58 Å (3 O), In at 2.38 Å (5 O)", "other_H_Å": 3.658, "Bader_charge_e": -0.44}, {"nearest_O_Å": 2.601, "its_metals": "In at 1.85 Å (5 O), In at 1.93 Å (5 O)", "other_H_Å": 3.658, "Bader_charge_e": -0.46}]}, "end_over_the_start_eV": {"r²SCAN": -0.14, "HSE06": -0.08, "DD-PBE0": -0.07, "HISS": -0.02, "HSE06, relaxed": -0.08}, "barrier_eV": {"r²SCAN": 0.89, "HSE06": 0.83, "DD-PBE0": 0.83, "HISS": 0.78, "HSE06, relaxed": 0.83}, "barrier's_range_across_methods": {"eV": 0.11, "percent_of_their_mean": 13}, "zero-point_change_eV": -0.02, "rates": {"100 °C": {"prefactor_THz": 2.3, "log10_of_the_rate_per_second": {"r²SCAN": 0.3, "HSE06": 1.2, "DD-PBE0": 1.2, "HISS": 1.8, "HSE06, relaxed": 1.2}, "range_in_decades": 1.5, "H's_rate_over_D's": 1.5}, "250 °C": {"prefactor_THz": 2.0, "log10_of_the_rate_per_second": {"r²SCAN": 3.7, "HSE06": 4.3, "DD-PBE0": 4.3, "HISS": 4.8, "HSE06, relaxed": 4.3}, "range_in_decades": 1.0, "H's_rate_over_D's": 1.3}, "400 °C": {"prefactor_THz": 1.9, "log10_of_the_rate_per_second": {"r²SCAN": 5.6, "HSE06": 6.1, "DD-PBE0": 6.1, "HISS": 6.4, "HSE06, relaxed": 6.1}, "range_in_decades": 0.8, "H's_rate_over_D's": 1.2}}}]}], "note_on_the_runs": "A run of rough relaxations has up to four, with the time of all and the steps of the longest.", "run_times": ["rough r²SCAN relaxations of a search, in our DFT code, 8 runs (181 atoms): 338 to 908 s each on 8 vCPUs (AMD EPYC).", "rough r²SCAN bands, with their saddles and descents, in our DFT code, 23 runs (181 atoms): 167 to 2,027 s each on 8 vCPUs (AMD EPYC, Intel Xeon).", "r²SCAN saddle search and single point, in our DFT code, 4 runs (181 atoms): 220 to 1,006 s each on 8 vCPUs (AMD EPYC, Intel Xeon).", "single points in HSE06, DD-PBE0, HISS, with the search for lower states, in our DFT code, 6 runs (181 atoms): 38 to 40 s each on one H200.", "HSE06 saddle search and single point, in our DFT code, 3 runs (181 atoms): 29 to 51 s each on one H200.", "r²SCAN relaxation and single point, in our DFT code, 3 runs (181 atoms): 173 to 294 s each on 8 vCPUs (AMD EPYC, Intel Xeon).", "HSE06 relaxation and single point, in our DFT code, 3 runs (181 atoms): 22 to 23 s each on one H200.", "the whole cell's rough r²SCAN force constants, by finite differences, in our DFT code, 4 runs (181 atoms): 180 to 206 s each on one H200."]}